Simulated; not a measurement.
{"formula": "V4CN", "space_group": "P2_1/c", "property": "orbital make-up of the electronic states", "method": {"name": "r²SCAN, with Löwdin's projections of the states", "program": "our DFT code", "known_error": "In our tests on 61 crystals, our DFT code and VASP agreed within 0.05 eV on a centre and 1 point on a share nine times in ten, but another choice of orbitals often changes a share by 10 to 60% of itself, and typically moves a centre by 0.1 eV, or by 0.3 for an early metal's d and 0.7 for a metal's p."}, "notes": ["Our DFT code projects the states on free atoms' orbitals, made orthogonal by Löwdin's method, and our own script averages over energy, so counts and shares are approximate.", "A shell's centre is the mean energy of the middle 80% of its filled states, over all its element's atoms, and its marks are the means around their 10% and 90% points. Its count includes its share of the bonds, so a formally empty shell has one too.", "What a shell has below the lowest energy that is counted, as in the 2s bands of N, O and F, is left out, so its count can be short.", "Energies are from the Fermi level, and states are counted down to −12 eV. A shell may have gaps between its marks, so its centre is a mean and needn't be a level. Weight in a distant band can pull a mark far out, and the centre too.", "Densities of states are of both spins, and are converged to about 5%, except beside narrow peaks and in dips. Those at the Fermi level are averaged over about 0.1 eV, so beside a steep edge they take in its tail.", "The rest of the states lies in shells that aren't named, such as most elements' outer s, or in no orbital, as between the atoms. Most metals' empty p shells aren't projected on, so their neighbours' counts and shares take in part of that weight."], "caution": "The crystal's structure or ground state is in some doubt; see the notes after the results.", "values": {"filled_shells": {"V 3d": {"electrons_per_atom": 3.8, "centre_eV": -2.32, "lower_mark_eV": -5.9, "upper_mark_eV": -0.6}, "C 2p": {"electrons_per_atom": 3.4, "centre_eV": -4.57, "lower_mark_eV": -6.1, "upper_mark_eV": -3.1}, "N 2p": {"electrons_per_atom": 4.1, "centre_eV": -6.3, "lower_mark_eV": -7.1, "upper_mark_eV": -4.4}}, "states_at_the_fermi_level_per_eV_per_atom": 0.53, "mean_states_per_eV_per_atom_in_ranges_from_the_fermi_level": {"−1.5 to 0 eV": 0.69, "−0.3 to 0 eV": 0.47, "0 to 0.3 eV": 0.58, "0 to 1.5 eV": 0.83}, "shares_at_the_fermi_level_percent": {"V 3d": 95, "C 2p": 1, "N 2p": 1, "the rest": 3}, "states_at_the_fermi_level_per_eV_per_atom_of_its_element": {"V 3d": 0.76, "C 2p": 0.035, "N 2p": 0.033}}, "structure": {"cell": {"a": 5.655, "b": 4.463, "c": 5.746, "beta": 119.48}, "sites": [["V", "4e", 0.1769, 0.2412, 0.3484], ["V", "4e", 0.3299, 0.7402, 0.1547], ["C", "2a", 0, 0, 0], ["N", "2b", 0.5, 0, 0]], "relaxed_in": "r²SCAN", "starting_structure": "a guess, made by putting other elements into another crystal's structure, and relaxing or resizing it with learned potentials"}, "ground_state": {"method": "r²SCAN", "program": "our DFT code", "energy_above_hull_meV_per_atom": 0, "magnetic_order": "none"}, "notes_on_the_results": {"notes": ["Within 1.5 eV of the Fermi level the density of states, per eV and atom and averaged over about 0.1 eV, is highest (1.23) at the upper end of that range. Within 1.5 eV of the Fermi level it is lowest (0.36) at −0.40 eV.", "The remaining notes are on the crystal's structure and ground state.", "Learned potentials relaxed some other structures of this formula and put them higher, and DFT didn't calculate them, so one may still be lower."]}, "run_times": {"this_property": ["Our DFT code, r²SCAN single point with density of states (12 atoms, 392 k-points, 2,730-point k-mesh for the density of states): 40 s on 16 vCPUs (AMD EPYC)."]}}